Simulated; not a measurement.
{"formula": "RuPt2Al4", "space_group": "R-3m", "property": "Bader charges", "method": {"name": "r²SCAN, with Bader's analysis of the density", "program": "our DFT code", "known_error": "In our tests on over 100 crystals, our DFT code's and VASP's mean charges of an element differed by 0.01 e in the median, and by about 0.3 e at most, in perchlorates, where our DFT code's match a calculation with all the electrons."}, "notes": ["A Bader charge is not an oxidation state: in a salt it's usually smaller, and in an alloy it also counts how the atoms share the space.", "Our own script averages the atoms' charges, and gives any maximum of the density on a bond between two like atoms of a non-metal or metalloid to those atoms.", "Electrons between the atoms, as in an electride, count as an atom's unless the density has a maximum there.", "The values leave out spin–orbit coupling."], "values": {"mean_charges_e": {"Ru": -1.65, "Pt": -3.35, "Al": 2.09}, "mean_basin_volumes_Å3": {"Ru": 20.2, "Pt": 31.3, "Al": 5.7}}, "structure": {"cell": {"a": 4.213, "c": 20.59}, "sites": [["Ru", "3a", 0, 0, 0], ["Pt", "6c", 0, 0, 0.2502], ["Al", "6c", 0, 0, 0.128], ["Al", "6c", 0, 0, 0.378]], "relaxed_in": "r²SCAN", "starting_structure": "a guess, made by putting other elements into another crystal's structure, and relaxing or resizing it with learned potentials"}, "ground_state": {"method": "r²SCAN", "program": "our DFT code", "energy_above_hull_meV_per_atom": 0, "magnetic_order": "none"}, "run_times": {"this_property": ["Our DFT code, r²SCAN single point with Bader charges (7 atoms, 864 k-points): 17 s on 4 vCPUs (AMD EPYC)."]}}